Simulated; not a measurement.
{"formula": "Sr6TiRu2O12", "space_group": "C2/m", "property": "Bader charges", "method": {"name": "r²SCAN, with Bader's analysis of the density", "program": "our DFT code", "known_error": "In our tests on over 100 crystals, our DFT code's and VASP's mean charges of an element differed by 0.01 e in the median, and by about 0.3 e at most, in perchlorates, where our DFT code's match a calculation with all the electrons."}, "notes": ["Sites are numbered by element in the order of the structure's list, and are given only where an element's atoms differ by 0.05 e or more.", "A Bader charge is not an oxidation state: in a salt it's usually smaller, and in an alloy it also counts how the atoms share the space.", "Our own script averages the atoms' charges, and gives any maximum of the density on a bond between two like atoms of a non-metal or metalloid to those atoms.", "The remaining notes are on the crystal's structure and ground state.", "r²SCAN can choose the wrong magnetic order, or give one to a crystal that really has none."], "caution": "The crystal's structure or ground state is in some doubt; see the notes after the results.", "values": {"mean_charges_e": {"Sr": 1.6, "Ti": 2.29, "Ru": 1.83, "O": -1.29}, "charges_of_unlike_sites_e": {"O1": -1.17, "O2": -1.42, "O3": -1.34, "O4": -1.34, "O5": -1.25}, "mean_basin_volumes_Å3": {"Sr": 16.3, "Ti": 6.7, "Ru": 10.1, "O": 13.5}}, "structure": {"cell": {"a": 16.484, "b": 5.491, "c": 6.904, "beta": 113.44}, "sites": [["Sr", "4i", 0.1177, 0, 0.707], ["Sr", "4i", 0.2154, 0, 0.2919], ["Sr", "4i", 0.4517, 0, 0.7088], ["Ti", "2a", 0, 0, 0], ["Ru", "4i", 0.333, 0, 0.9999], ["O", "4e", 0.25, 0.25, 0], ["O", "4i", 0.0525, 0, 0.3161], ["O", "4i", 0.2804, 0, 0.676], ["O", "4i", 0.3885, 0, 0.3234], ["O", "8j", 0.0829, 0.2486, 0.0002]], "relaxed_in": "r²SCAN", "starting_structure": "a guess, made by putting other elements into another crystal's structure, and relaxing or resizing it with learned potentials"}, "ground_state": {"method": "r²SCAN", "program": "our DFT code", "energy_above_hull_meV_per_atom": 0, "magnetic_order": "antiferromagnetic"}, "notes_on_the_results": {"notes": ["The remaining notes are on the crystal's structure and ground state.", "In its magnetic order, a distortion strains the crystal by up to 0.2% and shifts atoms by up to 0.04 Å, which is averaged out in the structure that is given.", "Without a U, the gap in r²SCAN of a compound with moments on an open d shell can be several times too narrow.", "The ground state leaves out spin–orbit coupling, which is strong on Ru, and can change or remove the moments, and with them the order and any gap."]}, "run_times": {"this_property": ["Our DFT code, r²SCAN single point with Bader charges (84 atoms, 72 k-points, spin-polarised): 16 min on 16 vCPUs (AMD EPYC)."]}}